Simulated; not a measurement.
{"property": "segregation of a dopant, solute or vacancy to a planar fault", "host": "AlSb", "host_structure": "zinc-blende", "fault": "intrinsic stacking fault on (1 1 1)", "guest": "P on a site of Sb, neutral", "series": ["Guests on sites of Sb at the intrinsic stacking fault on (1 1 1) in zinc-blende AlSb"], "definition": "A segregation energy is that of the cell with the guest at a site, less that with it at the reference, 13.8 Å from the fault's middle. A negative one means that the fault binds the guest. The record is for this charge alone, which needn't be the stable one.", "method": "r²SCAN in VASP 6.6.1, with plane waves and PAW, in a fixed periodic cell of 192 sites, in which the faults lie 29 Å apart and the guest 15.1 Å from its images. The learned potential PET-MAD, which knows no charge, relaxed 20 starts, with the guest or its neighbours pushed off each site. r²SCAN relaxed every atom, from each ideal site, shaken and without symmetry. It took the PAW files Sb_GW, Al and P, and our own optimiser moved the atoms. Any Bader charges are critic2's, on VASP's grid, and any moments are within the PAW spheres. The plane waves had a cutoff of 350 eV, with Gaussian smearing of 0.01 eV, and energies are taken to zero width. The k-mesh was 2×2×1, shifted off Γ. Each final structure was run with and without spin, unless it had closed shells and a gap of over 0.4 eV, and the lower state kept. HSE06 and PBEsol repeated the main sites as single points on r²SCAN's structures, at 350 and 350 eV. The structures were scaled by 0.998 for PBEsol, which brings the pure host to that functional's own volume. HSE06 began from r²SCAN's spin, at the one k-point (¼, ¼, ¼) and with a coarser grid for the orbitals, and its energies add r²SCAN's change from those to its own mesh and grid. There is no spin–orbit coupling, and no vibration or temperature. Neighbours are listed out to 3.26 Å, or to 1.22 times the nearest one's distance if that is more. The clean fault's and the perfect crystal's values are from smaller cells, with their own meshes and cutoffs.", "known_errors": "No segregation energy has been checked against a measurement. Wider or longer cells moved ten guests' energies by 0.003 eV (3%) on average, and at most by 0.019. A search with about three times the starts, and harder shakes, changed one of 32 cases drawn at random by over 0.01 eV: an interstitial H, by 0.08. None of those guests had a lone pair. Any checks and tests that are quoted were made in another program, our DFT code, on like cells. On 33 cases in semiconductors, the two programs' segregation energies differed on average by 0.005 eV (2%) in r²SCAN and 0.004 (2%) in HSE06, and at most by 0.04 of 1.5 eV.", "segregation_energy_on_the_site_nearest_the_fault's_middle_eV": {"r2SCAN": 0.026, "HSE06": 0.017, "PBEsol": 0.017}, "agreement": "The methods agree on the sign. They span 0.009, or 45% of their mean size.", "lowest_site_near_the_fault": {"height_ang": -4.03, "segregation_energy_eV": {"r2SCAN": 0.008, "HSE06": 0.005, "PBEsol": 0.005}}, "sites": [{"height_ang": -0.45, "segregation_energy_eV": {"r2SCAN": 0.026, "HSE06": 0.017, "PBEsol": 0.017}, "r2SCAN": {"without_the_guest": {"stacking": "hexagonal", "neighbours_ang": "3 Al at 2.679, 1 Al at 2.688"}, "neighbours_ang": "3 Al at 2.450, 1 Al at 2.457", "move_off_the_site_ang": 0.01, "bader_charge_e": -2.1, "gap_on_a_mesh_that_misses_the_band_edges_eV": 1.63}}, {"height_ang": 3.14, "segregation_energy_eV": {"r2SCAN": 0.022, "HSE06": 0.014, "PBEsol": 0.014}, "r2SCAN": {"without_the_guest": {"stacking": "hexagonal", "neighbours_ang": "3 Al at 2.677, 1 Al at 2.688"}, "neighbours_ang": "3 Al at 2.449, 1 Al at 2.457", "move_off_the_site_ang": 0.0, "bader_charge_e": -2.1, "gap_on_a_mesh_that_misses_the_band_edges_eV": 1.64}}, {"height_ang": -4.03, "segregation_energy_eV": {"r2SCAN": 0.008, "HSE06": 0.005, "PBEsol": 0.005}, "r2SCAN": {"without_the_guest": {"stacking": "cubic", "neighbours_ang": "4 Al at 2.678"}, "neighbours_ang": "1 Al at 2.445, 3 Al at 2.450", "move_off_the_site_ang": 0.01, "bader_charge_e": -2.1, "gap_on_a_mesh_that_misses_the_band_edges_eV": 1.63}}, {"height_ang": -11.17, "segregation_energy_eV": {"r2SCAN": 0.0}, "r2SCAN": {"without_the_guest": {"stacking": "cubic", "neighbours_ang": "4 Al at 2.676"}, "neighbours_ang": "1 Al at 2.445, 3 Al at 2.450", "move_off_the_site_ang": 0.0, "bader_charge_e": -2.1, "gap_on_a_mesh_that_misses_the_band_edges_eV": 1.63}}, {"height_ang": 13.84, "role": "the reference", "stands_at_eV": 0.0, "r2SCAN": {"without_the_guest": {"stacking": "cubic", "neighbours_ang": "4 Al at 2.676"}, "neighbours_ang": "4 Al at 2.447", "move_off_the_site_ang": 0.0, "bader_charge_e": -2.1, "gap_on_a_mesh_that_misses_the_band_edges_eV": 1.63}}], "change_in_the_fault's_energy_for_each_percent_of_those_sites_mJ_per_m2": {"about": "It's an estimate for dilute guests spread at random, with no segregation. One part sums the energies on the 3 atomic planes of Sb nearest the fault, and is uncertain by about 0.1, from the reference alone. The other is from the fault's own stress, as each per cent changes the lattice by −0.12%, taken as alike along all axes.", "r2SCAN": -0.1, "its_parts": {"from_the_sites": 0.5, "from_the_lattice": -0.6}}, "relaxation_volume_at_the_reference_from_the_cell's_pressure_r2SCAN_ang3": -21.3, "clean_fault_r2SCAN": {"energy_mJ_per_m2": 29.4, "expansion_along_the_normal_ang": 0.032, "volume_for_each_site_ang3": 29.55}, "perfect_crystal_r2SCAN": {"space_group": "F-43m (216)", "unstrained_cell_to_which_the_indices_refer": {"a_ang": 6.181, "b_ang": 6.181, "c_ang": 6.181, "alpha": 90.0, "beta": 90.0, "gamma": 90.0}, "bulk_modulus_at_fixed_shape_and_sites_GPa": 56, "unstrained_gap_on_its_own_denser_mesh_eV": 1.49}, "structures_r2SCAN": {"about": "The atoms are those nearest the guest, in Å from it, with z along the fault's normal.", "cell_ang": [[13.112, -7.57, 0.0], [0.0, 15.14, 0.0], [0.0, 0.0, 28.58]], "at_a_height_of_-0.45_ang": ["P 0.000 0.000 0.000", "Al 2.000 1.155 0.817", "Al 0.001 -2.310 0.817", "Al -2.000 1.156 0.816", "Al 0.000 0.001 -2.457", "Sb 4.303 -0.002 -0.007", "Sb -2.154 -3.725 -0.007", "Sb -4.303 -0.002 -0.007", "Sb 2.150 3.728 -0.007", "Sb 2.155 -3.726 -0.007", "Sb -2.150 3.729 -0.007", "Sb 2.150 1.242 3.521", "Sb 0.000 -2.483 3.521", "Sb -2.152 1.243 3.521", "Sb 2.149 1.241 -3.530", "Sb 0.001 -2.481 -3.530", "Sb -2.149 1.242 -3.530", "Al -0.001 0.001 4.501"], "at_the_reference": ["P 0.000 0.000 0.000", "Al -0.002 0.000 -2.445", "Al -0.002 2.308 0.814", "Al 1.998 -1.155 0.815", "Al -2.000 -1.154 0.814", "Sb 2.147 1.240 -3.507", "Sb -0.002 -2.482 -3.507", "Sb -0.001 2.485 3.506", "Sb -2.151 1.240 -3.508", "Sb -2.153 -1.243 3.506", "Sb 2.151 -1.243 3.507", "Sb 2.149 3.728 0.004", "Sb 4.303 -0.002 0.004", "Sb 2.152 -3.729 0.004", "Sb -2.155 -3.728 0.004", "Sb -4.306 -0.002 0.003", "Sb -2.154 3.728 0.004"]}, "run_times": ["r²SCAN relaxation of the perfect crystal, in VASP (2 atoms): 139 s on 16 vCPUs (AMD EPYC).", "r²SCAN relaxation of a fault, with single points of it and of the perfect crystal, in VASP (16 atoms): 606 s on 32 vCPUs (AMD EPYC).", "a search of a guest's sites and forms on the learned potential PET-MAD (192 atoms): 120 s on 16 vCPUs (AMD EPYC).", "r²SCAN runs of the wide cell without a guest, in VASP, 2 runs (192 atoms): 1,410 to 4,555 s each on 32 vCPUs (AMD EPYC).", "r²SCAN relaxation and single point of a guest at one site, in VASP, 5 runs (192 atoms): 2,592 to 3,684 s each on 32 vCPUs (AMD EPYC, Intel Xeon).", "HSE06 single points on r²SCAN's structures, in VASP, 4 runs (192 atoms): 1,813 to 2,874 s each on 32 vCPUs (AMD EPYC, Intel Xeon).", "PBEsol search for the perfect crystal's volume, in VASP (2 atoms): 26 s on 16 vCPUs (AMD EPYC).", "PBEsol single points on r²SCAN's structures, in VASP, 4 runs (192 atoms): 358 to 437 s each on 32 vCPUs (AMD EPYC)."]}